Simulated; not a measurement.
{"material": "P3₁21 IrGe₄(0001) on P-3m1 Hf₂N₂S(0001)", "family": "metals on semiconductors and insulators", "design": {"substrate": "Hf2N2S", "film": "IrGe4", "fit": 1}, "method": "One abrupt interface between two stoichiometric slabs in vacuum, at 0 K, with the film strained to the substrate. Indices are on the axes of each space group's standard setting. Each crystal was relaxed beforehand in r²SCAN+rVV10 in VASP. The learned potential PET-MAD ranked its faces and endings, and with D3 chose the arrangement, and but for magnetic metals and some other magnets set the film's thinning and inner displacements and each slab's far face, which DFT holds as they are. r²SCAN+rVV10 in our DFT code (PAW, 480 eV, dipole correction) relaxed up to 6 Å on each side of the interface, and the same atoms of each slab alone, for up to three pairs of endings. The values are those of the pair with the highest work of separation less the cost of its two cuts, which is the potential's less what the bare slabs gain in DFT. That pair's bare film is then compared, by its shape, with a table, made once beforehand, of the substrates that this library's calculations relaxed for the same cut of its face. Here the most like of them lies clearly above the lowest in a cell that tiles this one, of those with no more paired anions. So the film is also started from that lowest slab, strained to fit, and relaxed and run in the same way as the search's. It ends 0.26 J/m² lower, so the work of separation, the film's bare levels and the dipole are that film's. Band edges are those of the unstrained bulk crystals in HSE06, plus any spin–orbit shift, lined up by the atoms' potentials in each slab's middle, and followed to the interface along any field there. The spin–orbit shifts of Hf₂N₂S are from r²SCAN in VASP.", "check_against_measurements": {"summary": "The barriers were compared with published measurements on 249 pairs, whatever face was measured and with a pair's two barriers related by its measured gap, and were 0.45 eV off for electrons and 0.53 for holes (root mean square), with the largest misses on wide gaps. Their differences between two substrates under one metal beat predicting none, though for electrons only narrowly without the gaps of over 5 eV, but those between two metals on one substrate didn't: they were 0.44 eV off against 0.38, though 70% of those measured at 0.2 eV or more had the right sign. The works were compared with those of 62 pairs, mostly from liquid drops on ceramics or glass and then raised by 28% (the median by which the solid metals' calculated surface energies exceed their liquids' measured surface tensions), and were 0.76 J/m² too high on average, most of all on nitrides, SiC and diamond, and their differences were worse than predicting none (1.04 against 0.54 J/m²). The dipole is unchecked. Where two metals' barriers were calculated to differ by 0.65 eV or more, the measured difference was typically a third of that, so a ranking of metals is the calculation's, and may not hold in real contacts. The 25 electron barriers that were calculated at 0.6 eV or less, with 1.5 eV or more for holes, were 0.5 eV too low on average. About a fifth of the library was added after this comparison: most of its magnets, ordered alloys and semimetals, every crystal of over 24 atoms, and those with Pr, Nd or a noble gas. Eleven electron barriers with those metals, seven of them Cr's, were then 0.77 eV off, or 0.43 without Cr on BN, which was 2.2 eV too low. Three more were stopped unfinished.", "properties": {"electron barrier": {"bar": "missed, with an error in a change of substrate of 0.63 eV, against a bar of 0.40 and 1.31 for predicting no change", "least_change_taken_as_resolved": "0.65 eV"}, "hole barrier": {"bar": "missed, with an error in a change of substrate of 0.80 eV, against a bar of 0.40 and 1.71 for predicting no change", "least_change_taken_as_resolved": "0.8 eV"}}, "failed": {"a barrier's change between two metals on one substrate": "an error of 0.44 eV, against a bar of 0.40 and 0.38 for predicting no change", "work of separation": "an error in a change of 1.04 J/m², against a bar of 0.45 and 0.54 for predicting no change"}}, "known_limit": "Against measurements of liquid metals on crystals with a gap, this method's works of separation did worse than predicting no change. They are those of ideal, clean faces, and can be many times the measured ones, above all on diamond, SiC and nitrides.", "warnings": ["Nothing tests how far the two crystals would react in time, or whether this interface could be grown. Other faces, endings or oxygen contents can give very different values."], "caution": "Some of these results are doubtful; see the notes after them.", "substrate": {"formula": "Hf2N2S", "space_group": "P-3m1", "lattice_lengths_A": [3.571, 3.571, 6.394], "face": "(0001)", "cells_in_the_ending": 1, "outer_planes_before_relaxing": "N, Hf at 0.4 Å, S at 2.3 Å", "on_the_relaxed_bare_face": "each element's outermost atom lies at a depth of 0.0 Å for N, 0.5 Å for Hf and 2.4 Å for S", "hse06_gap_eV": 1.75, "r2scan_rvv10_gap_without_spin_orbit_coupling_eV": 1.18, "spin_orbit_coupling_included": true, "bare_ionisation_energy_eV": 6.05, "bare_electron_affinity_eV": 4.3}, "film": {"formula": "IrGe4", "space_group": "P3_121", "lattice_lengths_A": [6.206, 6.206, 7.779], "face": "(0001)", "cells_in_the_ending": 1, "outer_planes_before_relaxing": "Ge, Ir at 0.4 Å, Ge at 0.8 Å, Ge₂ at 1.7 Å", "on_the_relaxed_bare_face": "each element's outermost atom lies at a depth of 0.0 Å for Ge and 0.4 Å for Ir", "note": "The lattice lengths are the unstrained crystal's, and the bare levels the strained film's.", "bare_work_function_eV": 4.56}, "fit": "1 cell of IrGe₄(0001) on 3 of Hf₂N₂S(0001), with [2-1-10] along [1-100], in 33.1 Å² and 85 atoms; the film is strained by −0.3% and −0.3% in the plane and +0.4% along its normal", "values": {"electron_barrier_eV": -0.1, "hole_barrier_eV": 1.85, "work_of_separation_J_per_m2": 1.51, "shortest_distance_across_A": 1.95, "interface_dipole_eV": 0.36}, "standard_errors": {"electron_barrier_eV": 0.2, "hole_barrier_eV": 0.2, "interface_dipole_eV": 0.2}, "definitions": {"electron_barrier_eV": "The substrate's conduction edge less the Fermi level.", "hole_barrier_eV": "The Fermi level less the substrate's valence edge.", "work_of_separation_J_per_m2": "The energy to part the interface into two relaxed slabs, with the film still strained.", "shortest_distance_across_A": "The shortest distance between an atom of the substrate and one of the film.", "interface_dipole_eV": "How far joining raises the film's levels against the substrate's, from where a common vacuum level puts them.", "standard_errors": "Rough allowances for tied endings, a field in a slab, charge in r²SCAN's bands or a semimetal's gap on the k-mesh. They aren't statistical, and leave out the method's own error."}, "search": ["the learned potential PET-MAD, with D3's dispersion, relaxed 48 placings of 3 pairs of endings, and has a work of separation of 1.80 J/m² for this one, against its own bare slabs", "Hf₂N₂S ends, before relaxing and in one cell of its face, in N, Hf at 0.4 Å, S at 2.3 Å", "IrGe₄ ends, before relaxing and in one cell of its face, in Ge, Ir at 0.4 Å, Ge at 0.8 Å, Ge₂ at 1.7 Å", "IrGe₄ is chiral, and the search may have laid it in either hand"], "other_endings": ["with IrGe₄ ending in Ge₂, Ge at 0.9 Å, Ir at 1.3 Å, Ge at 1.7 Å, the search's own cells rank 0.54 J/m² behind in the same DFT, and that pair was taken no further", "with IrGe₄ ending in Ge, Ge at 0.9 Å, Ir at 1.3 Å, Ge at 1.7 Å (the cut goes through a plane of Ge₂, and leaves it partly filled, with Ge), the search's own cells rank 0.58 J/m² behind in the same DFT, and that pair was taken no further"], "bonding": "shortest distance across 1.95 Å (Ge–N, the film's atom first); contacts within 1.17 times their covalent radii and 0.7 Å of both atoms' shortest: Ge–N 6.0 per nm² at 1.95–2.04 Å, Ir–N 3.0 per nm² at 2.12 Å", "structure": {"cell_A": [[0.0, 6.185, 0.0], [-5.356, -3.092, 0.0], [0.0, 0.0, 51.2]], "symbols": "N Hf S Hf N N Hf S Hf N N Hf S Hf N N Hf S Hf N N Hf S Hf N N Hf S Hf N N Hf S Hf N N Hf S Hf N N Hf S Hf N N Hf S Hf N N Hf S Hf N N Hf S Hf N Ge Ge Ge Ir Ge Ge Ge Ge Ir Ge Ge Ge Ge Ir Ge Ge Ge Ge Ir Ge Ge Ge Ge Ir Ge", "substrate_atoms": 60, "positions_from_the_learned_potential_A": [[-3.57, 2.06, 6.78], [-1.79, 1.03, 7.31], [-3.57, 0.0, 9.21], [-3.57, 2.06, 11.09], [-1.79, 1.03, 11.54], [-3.57, 2.06, 13.26], [-1.79, 1.03, 13.71], [-3.57, -0.0, 15.6], [-3.57, 2.06, 17.49], [-1.79, 1.03, 17.94], [-3.57, 2.06, 19.66], [-1.79, 1.03, 20.1], [-3.57, -0.0, 21.99], [-3.57, 2.06, 23.89], [-1.79, 1.03, 24.33], [-3.57, 2.05, 26.06], [-1.78, 1.04, 26.46], [-3.58, -0.03, 28.43], [-3.62, 2.04, 30.23], [-1.74, 1.04, 30.72], [-0.0, 2.06, 6.78], [-3.57, -2.06, 7.31], [-5.35, -3.09, 9.21], [-0.0, 2.06, 11.09], [-3.57, -2.06, 11.54], [-0.0, 2.06, 13.26], [-3.57, -2.06, 13.71], [0.0, 0.0, 15.6], [-0.0, 2.06, 17.49], [-3.57, -2.06, 17.94], [-0.0, 2.06, 19.66], [-3.57, -2.06, 20.1], [0.0, 0.0, 21.99], [-0.0, 2.06, 23.89], [-3.57, -2.06, 24.33], [-5.35, -1.03, 26.06], [-3.57, 4.12, 26.47], [-5.33, -3.08, 28.42], [-5.31, -0.99, 30.27], [-3.53, 4.07, 30.93], [-1.79, -1.03, 6.78], [-0.0, 4.12, 7.31], [-1.78, 3.1, 9.21], [-1.79, -1.03, 11.09], [-0.0, 4.12, 11.54], [-1.79, 5.15, 13.26], [-0.0, 4.12, 13.71], [-1.79, 3.09, 15.6], [-1.79, 5.15, 17.49], [-0.0, 4.12, 17.94], [-1.79, 5.15, 19.66], [-0.0, 4.12, 20.1], [-1.79, 3.09, 21.99], [-1.79, 5.15, 23.89], [-0.0, 4.12, 24.33], [-1.79, -1.02, 26.06], [-0.01, 4.13, 26.47], [-1.8, 3.09, 28.41], [-1.81, -1.04, 30.2], [-0.08, 4.14, 30.65], [-1.28, 4.95, 44.42], [-3.84, -0.22, 44.38], [-5.35, -2.18, 43.47], [-2.9, 3.89, 42.81], [-3.96, 1.65, 42.55], [-1.17, 5.27, 41.67], [-1.2, 2.4, 41.72], [-3.85, -1.53, 40.72], [-4.88, 0.72, 40.32], [-2.36, 0.87, 40.0], [-1.64, 4.54, 39.05], [-4.52, 2.86, 39.05], [-5.17, -0.49, 38.13], [-1.22, 0.54, 37.74], [-2.61, 2.62, 37.35], [-0.81, 4.53, 36.44], [-3.27, -0.25, 36.47], [-0.05, 0.88, 35.53], [-2.91, 3.8, 35.12], [-4.05, 1.53, 34.88], [-1.17, 5.28, 33.72], [-1.13, 2.5, 33.97], [-3.71, -1.48, 32.86], [-4.82, 0.73, 32.66], [-2.39, 0.97, 32.55]], "relaxed_positions_A": [[-3.57, 2.06, 6.78], [-1.79, 1.03, 7.31], [-3.57, 0.0, 9.21], [-3.57, 2.06, 11.09], [-1.79, 1.03, 11.54], [-3.57, 2.06, 13.26], [-1.79, 1.03, 13.71], [-3.57, 0.0, 15.6], [-3.57, 2.06, 17.49], [-1.79, 1.03, 17.94], [-3.57, 2.06, 19.66], [-1.79, 1.03, 20.1], [-3.57, 0.0, 21.99], [-3.57, 2.06, 23.89], [-1.79, 1.03, 24.33], [-3.57, 2.05, 26.06], [-1.78, 1.03, 26.48], [-3.54, -0.05, 28.44], [-3.61, 2.05, 30.23], [-1.71, 1.06, 30.74], [-0.0, 2.06, 6.78], [-3.57, -2.06, 7.31], [-5.35, -3.09, 9.21], [-0.0, 2.06, 11.09], [-3.57, -2.06, 11.54], [0.0, 2.06, 13.26], [-3.57, -2.06, 13.71], [0.0, 0.0, 15.6], [0.0, 2.06, 17.49], [-3.57, -2.06, 17.94], [0.0, 2.06, 19.66], [-3.57, -2.06, 20.1], [0.0, 0.0, 21.99], [0.0, 2.06, 23.89], [-3.57, -2.06, 24.33], [-5.35, -1.03, 26.06], [-3.57, 4.12, 26.48], [-5.34, -3.08, 28.42], [-5.3, -1.01, 30.27], [-3.52, 4.04, 30.96], [-1.79, -1.03, 6.78], [-0.0, 4.12, 7.31], [-1.78, 3.1, 9.21], [-1.79, -1.03, 11.09], [0.0, 4.12, 11.54], [-1.79, 5.15, 13.26], [0.0, 4.12, 13.71], [-1.79, 3.09, 15.6], [-1.79, 5.15, 17.49], [0.0, 4.12, 17.94], [-1.79, 5.15, 19.66], [0.0, 4.12, 20.1], [-1.79, 3.09, 21.99], [-1.79, 5.15, 23.89], [0.0, 4.12, 24.33], [-1.78, -1.03, 26.06], [-0.01, 4.12, 26.48], [-1.8, 3.09, 28.41], [-1.8, -1.04, 30.28], [-0.07, 4.14, 30.6], [-1.27, 4.98, 44.4], [-3.83, -0.19, 44.35], [-5.34, -2.15, 43.45], [-2.89, 3.92, 42.79], [-3.95, 1.68, 42.53], [-1.16, 5.3, 41.65], [-1.19, 2.43, 41.7], [-3.84, -1.5, 40.7], [-4.87, 0.75, 40.3], [-2.35, 0.9, 39.98], [-1.63, 4.57, 39.03], [-4.51, 2.89, 39.02], [-5.16, -0.46, 38.11], [-1.21, 0.57, 37.72], [-2.61, 2.63, 37.34], [-0.84, 4.58, 36.41], [-3.27, -0.22, 36.44], [-0.06, 0.91, 35.51], [-2.94, 3.81, 35.1], [-4.06, 1.54, 34.87], [-1.19, 5.3, 33.73], [-1.15, 2.53, 33.95], [-3.75, -1.46, 32.86], [-4.85, 0.75, 32.61], [-2.43, 1.0, 32.55]], "largest_force_eV_per_A": 0.066}, "notes_on_the_results": {"warnings": ["The Fermi level has reached r²SCAN's own conduction band, whose carriers hold it back, so the barriers are less sure. The edges are read just behind the relaxed atoms.", "A negative barrier's size isn't reliable, since the edges were corrected after the charge had settled, and the k-mesh misses the band's extremum. It means that there is little or no barrier, and that the other is about the gap.", "Alone, the slab of IrGe₄ has rearranged, moving an atom of Ge by 1.9 Å. Its bare levels are that slab's, and the work is measured against it.", "The joined cell is the search's own, and wasn't started again from the lower bare film, so it may not be the lowest. A lower one would have a higher work, and could have another line-up and dipole.", "The comparison with measurements had each search's own bare slabs and joined cell, so it doesn't test a work that is found this way."]}, "run_times": ["structure search with the learned potential PET-MAD and D3 (85 atoms): 195 s on 16 vCPUs (AMD EPYC).", "r²SCAN+rVV10 potentials and edges of a bulk crystal in our DFT code (5 atoms): 5 s on 16 vCPUs (AMD EPYC).", "HSE06 band edges of a bulk crystal in our DFT code (5 atoms): 7 s on 16 vCPUs (AMD EPYC).", "r²SCAN+rVV10 relaxation of a slab in our DFT code, 7 runs (25 to 85 atoms): 61 to 940 s each on 16 vCPUs (Intel Xeon).", "r²SCAN+rVV10 single point of a slab in our DFT code, 7 runs (25 to 85 atoms): 43 to 467 s each on 16 vCPUs (Intel Xeon).", "r²SCAN+rVV10 relaxation of the film that starts from the table's slab in our DFT code (25 atoms): 83 s on 16 vCPUs (Intel Xeon).", "r²SCAN+rVV10 single point of the film that starts from the table's slab in our DFT code (25 atoms): 57 s on 16 vCPUs (Intel Xeon).", "HSE06 band edges of Hf₂N₂S, at listed points and over the zone, in our DFT code (5 atoms): 13 s on 16 vCPUs (AMD EPYC)."]}